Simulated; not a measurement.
{"material": "Pmmn Cu₃Al(100) on Fm-3m PbSe(111)", "family": "metals on semiconductors and insulators", "design": {"substrate": "PbSe", "film": "Cu3Al", "fit": 1}, "method": "One abrupt interface between two stoichiometric slabs in vacuum, at 0 K, with the film strained to the substrate. Indices are on the axes of each space group's standard setting. Each crystal was relaxed beforehand in r²SCAN+rVV10 in VASP. The learned potential PET-MAD ranked its faces and endings, and with D3 chose the arrangement, and but for magnetic metals and some other magnets set the film's thinning and inner displacements and each slab's far face, which DFT holds as they are. r²SCAN+rVV10 in our DFT code (PAW, 480 eV, dipole correction) relaxed up to 6 Å on each side of the interface, and the same atoms of each slab alone, for up to three pairs of endings. The values are those of the pair with the highest work of separation less the cost of its two cuts, which is the potential's less what the bare slabs gain in DFT. Band edges are those of the unstrained bulk crystals in HSE06, plus any spin–orbit shift, lined up by the atoms' potentials in each slab's middle, and followed to the interface along any field there. The spin–orbit shifts of PbSe are HSE06's own, on that build. They're how far the whole zone's edges move, against the mean potential, when the coupling is turned on.", "check_against_measurements": {"summary": "The barriers were compared with published measurements on 249 pairs, whatever face was measured and with a pair's two barriers related by its measured gap, and were 0.45 eV off for electrons and 0.53 for holes (root mean square), with the largest misses on wide gaps. Their differences between two substrates under one metal beat predicting none, though for electrons only narrowly without the gaps of over 5 eV, but those between two metals on one substrate didn't: they were 0.44 eV off against 0.38, though 70% of those measured at 0.2 eV or more had the right sign. The works were compared with those of 62 pairs, mostly from liquid drops on ceramics or glass and then raised by 28% (the median by which the solid metals' calculated surface energies exceed their liquids' measured surface tensions), and were 0.76 J/m² too high on average, most of all on nitrides, SiC and diamond, and their differences were worse than predicting none (1.04 against 0.54 J/m²). The dipole is unchecked. Where two metals' barriers were calculated to differ by 0.65 eV or more, the measured difference was typically a third of that, so a ranking of metals is the calculation's, and may not hold in real contacts. The 25 electron barriers that were calculated at 0.6 eV or less, with 1.5 eV or more for holes, were 0.5 eV too low on average. About a fifth of the library was added after this comparison: most of its magnets, ordered alloys and semimetals, every crystal of over 24 atoms, and those with Pr, Nd or a noble gas. Eleven electron barriers with those metals, seven of them Cr's, were then 0.77 eV off, or 0.43 without Cr on BN, which was 2.2 eV too low. Three more were stopped unfinished.", "properties": {"electron barrier": {"bar": "missed, with an error in a change of substrate of 0.63 eV, against a bar of 0.40 and 1.31 for predicting no change", "least_change_taken_as_resolved": "0.65 eV"}, "hole barrier": {"bar": "missed, with an error in a change of substrate of 0.80 eV, against a bar of 0.40 and 1.71 for predicting no change", "least_change_taken_as_resolved": "0.8 eV"}}, "failed": {"a barrier's change between two metals on one substrate": "an error of 0.44 eV, against a bar of 0.40 and 0.38 for predicting no change", "work of separation": "an error in a change of 1.04 J/m², against a bar of 0.45 and 0.54 for predicting no change"}}, "known_limit": "Against measurements of liquid metals on crystals with a gap, this method's works of separation did worse than predicting no change. They are those of ideal, clean faces, and can be many times the measured ones, above all on diamond, SiC and nitrides. Our DFT code often warns that a k-mesh, which is shifted off Γ, lacks the crystal's symmetry. For 107 bulk crystals with that warning, the HSE06 gaps were within 0.1 eV of VASP's. Its effect on the slabs is untested.", "warnings": ["Nothing tests how far the two crystals would react in time, or whether this interface could be grown. Other faces, endings or oxygen contents can give very different values."], "caution": "Some of these results are doubtful; see the notes after them.", "substrate": {"formula": "PbSe", "space_group": "Fm-3m", "lattice_lengths_A": [6.145, 6.145, 6.145], "face": "(111)", "cells_in_the_ending": 2, "outer_planes_before_relaxing": "Pb, Se₂ at 1.8 Å", "on_the_relaxed_bare_face": "each element's outermost atom lies at a depth of 0.0 Å for Pb and 1.3 Å for Se", "hse06_gap_eV": 0.15, "r2scan_rvv10_gap_without_spin_orbit_coupling_eV": 0.57, "spin_orbit_coupling_included": true, "bare_ionisation_energy_eV": 4.08, "bare_electron_affinity_eV": 3.93}, "film": {"formula": "Cu3Al", "space_group": "Pmmn", "lattice_lengths_A": [4.175, 5.096, 4.498], "face": "(100)", "cells_in_the_ending": 1, "outer_planes_before_relaxing": "Cu₃Al, Cu₃Al at 2.1 Å", "on_the_relaxed_bare_face": "each element's outermost atom lies at a depth of 0.0 Å for Al and 0.1 Å for Cu", "note": "The lattice lengths are the unstrained crystal's, and the bare levels the strained film's.", "bare_work_function_eV": 4.93}, "fit": "3 cells of Cu₃Al(100) on 4 of PbSe(111), with [001] along [1-10], in 65.4 Å² and 128 atoms; the film is strained by −1.5% and −3.4% in the plane and +1.4% along its normal", "values": {"electron_barrier_eV": 0.11, "hole_barrier_eV": 0.04, "work_of_separation_J_per_m2": 0.56, "shortest_distance_across_A": 2.77, "interface_dipole_eV": 0.9}, "standard_errors": {"electron_barrier_eV": 0.2, "hole_barrier_eV": 0.2, "interface_dipole_eV": 0.2}, "definitions": {"electron_barrier_eV": "The substrate's conduction edge less the Fermi level.", "hole_barrier_eV": "The Fermi level less the substrate's valence edge.", "work_of_separation_J_per_m2": "The energy to part the interface into two relaxed slabs, with the film still strained.", "shortest_distance_across_A": "The shortest distance between an atom of the substrate and one of the film.", "interface_dipole_eV": "How far joining raises the film's levels against the substrate's, from where a common vacuum level puts them.", "standard_errors": "Rough allowances for tied endings, a field in a slab, charge in r²SCAN's bands or a semimetal's gap on the k-mesh. They aren't statistical, and leave out the method's own error."}, "search": ["the learned potential PET-MAD, with D3's dispersion, relaxed 32 placings, and has a work of separation of 0.75 J/m² for this one", "PbSe(111) is made neutral by a partly filled outer plane, and ends, before relaxing and in 2 cells of its face, in Pb, Se₂ at 1.8 Å", "Cu₃Al ends, before relaxing and in one cell of its face, in Cu₃Al, Cu₃Al at 2.1 Å"], "other_endings": [], "bonding": "shortest distance across 2.77 Å (Cu–Pb, the film's atom first); contacts within 1.17 times their covalent radii and 0.7 Å of both atoms' shortest: Cu–Pb 6.1 per nm² at 2.77–2.91 Å", "structure": {"cell_A": [[-2.173, 3.763, 0.0], [-13.036, -7.526, 0.0], [0.0, 0.0, 50.4]], "symbols": "Pb Se Se Pb Pb Se Se Pb Pb Se Se Pb Pb Se Se Pb Pb Se Se Pb Pb Se Se Pb Pb Se Se Pb Pb Se Se Pb Pb Se Se Pb Pb Se Se Pb Pb Se Se Pb Pb Se Se Pb Pb Se Se Pb Pb Se Se Pb Cu Cu Cu Al Cu Cu Cu Al Cu Cu Cu Al Cu Cu Cu Al Cu Cu Cu Al Cu Cu Cu Al Cu Cu Cu Al Cu Cu Cu Al Cu Cu Cu Al Cu Cu Cu Al Cu Cu Cu Al Cu Cu Cu Al Cu Cu Cu Al Cu Cu Cu Al Cu Cu Cu Al Cu Cu Cu Al Cu Cu Cu Al Cu Cu Cu Al", "substrate_atoms": 56, "positions_from_the_learned_potential_A": [[-4.45, 2.45, 6.59], [-4.28, -2.46, 8.08], [-2.26, 1.2, 7.96], [-2.18, 3.75, 9.9], [-4.4, -0.03, 9.76], [-2.12, -1.22, 11.65], [-6.57, -1.28, 11.59], [-4.35, -2.51, 13.4], [-2.17, 1.25, 13.4], [-0.0, -0.0, 15.17], [-4.35, -0.0, 15.17], [-2.17, -1.25, 16.94], [-6.52, -1.25, 16.94], [-4.35, -2.51, 18.72], [-2.17, 1.25, 18.72], [-0.0, -0.0, 20.49], [-4.35, -0.0, 20.49], [-2.17, -1.25, 22.27], [-6.52, -1.25, 22.27], [-4.35, -2.51, 24.04], [-2.17, 1.25, 24.04], [-13.0, -7.51, 25.76], [-4.38, -0.02, 25.72], [-2.1, -1.21, 27.64], [-6.56, -1.27, 27.59], [-4.34, -2.5, 29.27], [-2.17, 1.26, 29.29], [-4.3, 0.04, 30.7], [-10.97, -1.32, 6.59], [-10.8, -6.23, 8.08], [-8.78, -2.56, 7.96], [-8.7, -0.01, 9.9], [-10.92, -3.79, 9.76], [-8.64, -4.98, 11.65], [-13.09, -5.05, 11.59], [-10.86, -6.27, 13.4], [-8.69, -2.51, 13.4], [-6.52, -3.76, 15.17], [-10.86, -3.76, 15.17], [-8.69, -5.02, 16.94], [-13.04, -5.02, 16.94], [-10.86, -6.27, 18.72], [-8.69, -2.51, 18.72], [-6.52, -3.76, 20.49], [-10.86, -3.76, 20.49], [-8.69, -5.02, 22.27], [-13.04, -5.02, 22.27], [-10.86, -6.27, 24.04], [-8.69, -2.51, 24.04], [-8.66, 0.01, 25.76], [-10.9, -3.78, 25.72], [-8.64, -4.98, 27.65], [-13.06, -5.02, 27.61], [-10.85, -6.26, 29.3], [-8.7, -2.51, 29.28], [-10.81, -3.71, 30.77], [-8.96, -1.75, 43.71], [-11.13, -5.52, 43.72], [-8.96, -4.26, 43.72], [-11.13, -3.01, 43.81], [-9.68, -5.51, 41.6], [-11.85, -4.25, 41.61], [-9.69, -3.0, 41.6], [-7.51, -4.24, 41.61], [-8.96, -1.75, 39.51], [-11.14, -5.51, 39.51], [-8.96, -4.25, 39.51], [-11.13, -3.0, 39.51], [-9.69, -5.51, 37.41], [-11.86, -4.26, 37.41], [-9.68, -3.0, 37.41], [-7.52, -4.25, 37.4], [-8.96, -1.74, 35.3], [-11.14, -5.52, 35.3], [-8.95, -4.26, 35.31], [-11.13, -3.01, 35.32], [-9.67, -5.52, 33.21], [-11.87, -4.27, 33.22], [-9.67, -3.0, 33.22], [-7.5, -4.26, 33.08], [-13.3, -4.26, 43.71], [-2.44, -0.5, 43.72], [-13.3, -6.77, 43.72], [-2.44, 2.01, 43.81], [-0.99, -0.49, 41.6], [-3.16, 0.77, 41.61], [-14.04, -5.51, 41.6], [-11.86, -6.75, 41.61], [-13.31, -4.26, 39.51], [-2.45, -0.49, 39.51], [-13.31, -6.76, 39.51], [-2.44, 2.01, 39.51], [-0.99, -0.49, 37.41], [-3.16, 0.77, 37.41], [-14.03, -5.51, 37.4], [-11.86, -6.76, 37.4], [-13.31, -4.25, 35.3], [-2.44, -0.49, 35.33], [-13.3, -6.76, 35.28], [-2.44, 2.02, 35.28], [-1.0, -0.5, 33.15], [-3.15, 0.76, 33.22], [-14.04, -5.52, 33.12], [-11.86, -6.77, 33.08], [-4.61, 0.75, 43.71], [-6.79, -3.01, 43.72], [-4.61, -1.75, 43.72], [-6.79, -0.5, 43.81], [-5.34, -3.0, 41.6], [-7.51, -1.74, 41.61], [-5.35, -0.49, 41.6], [-3.17, -1.73, 41.61], [-4.62, 0.76, 39.51], [-6.79, -3.0, 39.51], [-4.62, -1.74, 39.51], [-6.79, -0.5, 39.51], [-5.35, -3.0, 37.4], [-7.51, -1.75, 37.4], [-5.35, -0.49, 37.41], [-3.17, -1.73, 37.42], [-4.61, 0.76, 35.35], [-6.8, -3.0, 35.28], [-4.62, -1.75, 35.33], [-6.79, -0.5, 35.28], [-5.34, -3.01, 33.15], [-7.5, -1.75, 33.13], [-5.34, -0.51, 33.22], [-3.15, -1.76, 33.24]], "relaxed_positions_A": [[-4.45, 2.45, 6.59], [-4.28, -2.46, 8.08], [-2.26, 1.2, 7.96], [-2.18, 3.75, 9.9], [-4.4, -0.03, 9.76], [-2.12, -1.22, 11.65], [-6.57, -1.28, 11.59], [-4.35, -2.51, 13.4], [-2.17, 1.25, 13.4], [0.0, 0.0, 15.17], [-4.35, 0.0, 15.17], [-2.17, -1.25, 16.94], [-6.52, -1.25, 16.94], [-4.35, -2.51, 18.72], [-2.17, 1.25, 18.72], [0.0, 0.0, 20.49], [-4.35, 0.0, 20.49], [-2.17, -1.25, 22.27], [-6.52, -1.25, 22.27], [-4.35, -2.51, 24.04], [-2.17, 1.25, 24.04], [-13.01, -7.52, 25.82], [-4.38, -0.03, 25.78], [-2.09, -1.21, 27.65], [-6.52, -1.26, 27.5], [-4.38, -2.53, 29.3], [-2.16, 1.25, 29.35], [-4.31, 0.02, 30.63], [-10.97, -1.32, 6.59], [-10.8, -6.23, 8.08], [-8.78, -2.56, 7.96], [-8.7, -0.01, 9.9], [-10.92, -3.79, 9.76], [-8.64, -4.98, 11.65], [-13.09, -5.05, 11.59], [-10.86, -6.27, 13.4], [-8.69, -2.51, 13.4], [-6.52, -3.76, 15.17], [-10.86, -3.76, 15.17], [-8.69, -5.02, 16.94], [-13.04, -5.02, 16.94], [-10.86, -6.27, 18.72], [-8.69, -2.51, 18.72], [-6.52, -3.76, 20.49], [-10.86, -3.76, 20.49], [-8.69, -5.02, 22.27], [-13.04, -5.02, 22.27], [-10.86, -6.27, 24.04], [-8.69, -2.51, 24.04], [-8.68, 0.0, 25.8], [-10.9, -3.79, 25.79], [-8.62, -4.98, 27.66], [-13.03, -5.01, 27.54], [-10.87, -6.3, 29.36], [-8.68, -2.51, 29.33], [-10.77, -3.72, 30.71], [-8.96, -1.74, 43.74], [-11.13, -5.51, 43.75], [-8.96, -4.25, 43.75], [-11.13, -2.99, 43.84], [-9.68, -5.5, 41.63], [-11.85, -4.23, 41.63], [-9.69, -2.99, 41.63], [-7.51, -4.23, 41.64], [-8.96, -1.74, 39.54], [-11.14, -5.49, 39.54], [-8.96, -4.24, 39.53], [-11.13, -2.99, 39.53], [-9.7, -5.48, 37.4], [-11.85, -4.24, 37.42], [-9.69, -2.99, 37.42], [-7.51, -4.24, 37.43], [-8.96, -1.73, 35.31], [-11.14, -5.51, 35.28], [-8.95, -4.23, 35.3], [-11.13, -3.0, 35.31], [-9.67, -5.5, 33.2], [-11.87, -4.27, 33.2], [-9.65, -2.99, 33.2], [-7.48, -4.25, 33.05], [-13.3, -4.25, 43.74], [-2.44, -0.49, 43.75], [-13.3, -6.76, 43.75], [-2.44, 2.02, 43.84], [-0.99, -0.48, 41.63], [-3.16, 0.78, 41.63], [-14.04, -5.5, 41.63], [-11.86, -6.74, 41.64], [-13.31, -4.24, 39.54], [-2.45, -0.48, 39.54], [-13.31, -6.75, 39.53], [-2.44, 2.03, 39.53], [-1.0, -0.46, 37.42], [-3.16, 0.78, 37.42], [-14.04, -5.5, 37.41], [-11.86, -6.75, 37.42], [-13.31, -4.24, 35.3], [-2.45, -0.48, 35.32], [-13.3, -6.74, 35.27], [-2.44, 2.04, 35.28], [-0.98, -0.49, 33.15], [-3.14, 0.76, 33.19], [-14.03, -5.51, 33.13], [-11.86, -6.78, 33.03], [-4.61, 0.77, 43.74], [-6.79, -3.0, 43.75], [-4.61, -1.74, 43.75], [-6.79, -0.49, 43.84], [-5.34, -2.99, 41.63], [-7.5, -1.73, 41.63], [-5.35, -0.48, 41.63], [-3.17, -1.72, 41.64], [-4.61, 0.77, 39.54], [-6.79, -2.99, 39.54], [-4.62, -1.73, 39.53], [-6.79, -0.48, 39.53], [-5.35, -2.98, 37.41], [-7.51, -1.73, 37.41], [-5.35, -0.48, 37.42], [-3.17, -1.73, 37.43], [-4.61, 0.76, 35.34], [-6.8, -2.99, 35.28], [-4.61, -1.73, 35.31], [-6.79, -0.48, 35.28], [-5.33, -3.0, 33.15], [-7.49, -1.74, 33.14], [-5.33, -0.51, 33.2], [-3.14, -1.76, 33.23]], "largest_force_eV_per_A": 0.032}, "notes_on_the_results": {"warnings": ["PbSe's bare levels, and so the dipole, are those of its partly filled plane, and may be far from a real surface's. So may the line-up, where the crystals hardly bond.", "Spin–orbit coupling may close or invert PbSe's gap, so its edges may be out by a few tenths of an eV.", "The Fermi level has reached r²SCAN's own valence band, whose carriers hold it back, so the barriers are less sure. The edges are read just behind the relaxed atoms.", "The comparison with measurements had no search of the whole zone, and took every spin–orbit shift from r²SCAN, so it doesn't test how the edges of PbSe are found here."]}, "run_times": ["structure search with the learned potential PET-MAD and D3 (128 atoms): 227 s on 16 vCPUs (AMD EPYC).", "r²SCAN+rVV10 potentials and edges of a bulk crystal in our DFT code (2 atoms): 4 s on 16 vCPUs (AMD EPYC).", "HSE06 band edges of a bulk crystal in our DFT code (2 atoms): 6 s on 16 vCPUs (AMD EPYC).", "r²SCAN+rVV10 relaxation of a slab in our DFT code, 3 runs (56 to 128 atoms): 80 to 623 s each on 16 vCPUs (AMD EPYC, Intel Xeon).", "r²SCAN+rVV10 single point of a slab in our DFT code, 3 runs (56 to 128 atoms): 70 to 369 s each on 16 vCPUs (AMD EPYC).", "HSE06 band edges of PbSe, at listed points and over the zone, in our DFT code (2 atoms): 9 s on 16 vCPUs (Intel Xeon).", "HSE06 band edges of PbSe over the zone, without and with spin–orbit coupling, each started from r²SCAN, in our DFT code (2 atoms): 41 s on 16 vCPUs (Intel Xeon)."]}